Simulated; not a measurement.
{"property": "energy of a planar fault in a random alloy", "host": "Ag", "host_structure": "fcc", "alloy": "Ag(1−x)Au(x) at x = 0.25", "fault": "midpoint of the slip by 1/6[1 1 -2] on (1 1 1)", "series": ["The midpoint of the slip by 1/6[1 1 -2] on (1 1 1) in fcc Ag(1−x)Au(x)"], "definition": "The energy is the excess over the same cell before it slips, for each unit of area. The midpoint lies at or near the top of the slip's barrier. It's the mean over six planes, each slipped in turn, with no atoms changing places, and so with no segregation. The alloy is taken as random, in the host's structure, and needn't be stable so.", "method": "r²SCAN, with plane waves and PAW, in a leaning periodic cell of 72 atoms with no vacuum, and one fault in its 14 Å. The cell is a special quasirandom one of our own making, with as many guests in each plane, annealed so that their pairs, and the changes in those on slipping, are near a random alloy's. Its volume and atoms were relaxed. After each slip the atoms and the cell's height relaxed again, with each atomic plane's centre held sideways. The plane waves faded out smoothly about a cutoff of 420 eV, with Gaussian smearing of 0.2 eV, and energies are taken to zero width. It was relaxed on 3×3×2 k-points, and its energy is on 6×6×4. The DFT code's search for lower electronic states ran on each final structure, on the coarser mesh, and included magnetic ones. PBEsol and RPBE repeated every slip as single points on r²SCAN's structures, at 330 and 330 eV. The structures were scaled by 0.988 for PBEsol and 1.026 for RPBE, which brings the pure host to that functional's own volume. There is no spin–orbit coupling, and no vibration or temperature. r²SCAN took 3 such cells, from different seeds, and the energy is their mean. The other methods took the first alone, and add r²SCAN's change from that to the mean. The details below are the first's.", "known_errors": "The energy of slip hasn't been checked against measurements. Denser k-meshes moved three metallic alloys' energies by about 2 mJ/m² or less, which is up to a third of a small one. Six pure metals in this short cell were within 3 mJ/m² of their own records, which is 16% for Ag. Dilute cells from different seeds can be alike, and then understate the error. ", "fault_energy_mJ_per_m2": {"r2SCAN": 101, "PBEsol": 120, "RPBE": 84.6}, "agreement": "The methods agree on the sign. They span 35.4, or 35% of their mean size.", "by_cell_r2SCAN_mJ_per_m2": [101, 102, 102], "by_slip_mJ_per_m2": {"r2SCAN": [100.0, 106, 101, 101, 92.9, 104], "PBEsol": [119, 123, 119, 119, 113, 122], "RPBE": [83.3, 87.6, 84.2, 84.1, 78.1, 86.7]}, "standard_deviation_of_single_slips_r2SCAN_mJ_per_m2": 4.5, "at_the_fault_r2SCAN": {"on_the_coarser_mesh_mJ_per_m2": 111, "expansion_along_the_normal_ang": 0.08, "bonds_across_a_plane": {"Ag–Ag": {"count": 13.5, "mean_ang": 2.841}, "Ag–Au": {"count": 9.0, "mean_ang": 2.842}, "Au–Au": {"count": 1.5, "mean_ang": 2.851}}}, "before_the_slip_r2SCAN": {"a_ang": 4.108, "a_over_the_host's": 1.0008, "bonds_in_the_cell": {"Ag–Ag": {"count": 242.0, "mean_ang": 2.904}, "Ag–Au": {"count": 164.0, "mean_ang": 2.904}, "Au–Au": {"count": 26.0, "mean_ang": 2.916}}, "mean_bader_charges_e": {"Au": -0.27, "Ag": 0.09}, "cell_ang": [[8.715, -5.032, 0.0], [0.0, 10.063, 0.0], [0.0, 0.0, 14.231]], "atoms_ang": ["Au 1.452 0.840 1.184", "Ag 2.914 3.351 1.187", "Au 4.365 0.819 1.197", "Au 5.806 3.353 1.179", "Ag 7.269 0.830 1.191", "Ag -0.013 8.395 1.185", "Ag 1.452 5.881 1.186", "Ag 2.892 -1.672 1.179", "Ag 4.350 5.871 1.184", "Ag 5.816 -1.688 1.191", "Ag 7.257 -4.190 1.184", "Ag 0.014 3.355 1.184", "Ag 2.905 1.673 3.560", "Ag 4.357 4.196 3.559", "Ag 5.813 1.667 3.556", "Au 7.272 4.188 3.566", "Ag -0.005 6.708 3.558", "Ag 1.443 -0.835 3.559", "Au 2.886 6.706 3.548", "Ag 4.354 -0.846 3.562", "Au 5.815 -3.338 3.549", "Ag 7.277 -0.839 3.555", "Ag 0.008 1.687 3.557", "Ag 1.454 4.199 3.559", "Ag 0.010 -0.003 5.930", "Ag 1.451 2.519 5.927", "Ag 2.905 0.000 5.927", "Au 4.359 2.511 5.920", "Ag 5.808 0.010 5.935", "Ag 7.268 2.509 5.932", "Ag -0.013 5.030 5.930", "Ag 1.451 7.535 5.929", "Ag 2.903 5.026 5.934", "Au 4.347 -2.502 5.939", "Au 5.821 5.037 5.935", "Ag 7.262 -2.502 5.925", "Au 1.450 0.824 8.292", "Au 2.889 3.368 8.303", "Ag 4.355 0.849 8.306", "Ag 5.818 3.357 8.298", "Ag 7.263 0.844 8.308", "Ag 0.008 8.373 8.302", "Ag 1.442 5.861 8.299", "Ag 2.912 -1.683 8.298", "Ag 4.359 5.873 8.297", "Ag 5.807 -1.666 8.306", "Au 7.269 -4.187 8.303", "Ag -0.015 3.356 8.303", "Au 2.902 1.675 10.681", "Au 4.359 4.203 10.678", "Ag 5.811 1.682 10.671", "Ag 7.263 4.183 10.678", "Ag 0.004 6.713 10.670", "Au 1.464 -0.862 10.682", "Ag 2.917 6.711 10.668", "Ag 4.365 -0.839 10.675", "Ag 5.812 -3.361 10.669", "Ag 7.257 -0.832 10.672", "Ag -0.012 1.667 10.671", "Ag 1.443 4.200 10.673", "Ag -0.004 -0.001 13.045", "Au 1.439 2.524 13.040", "Ag 2.911 0.000 13.045", "Ag 4.360 2.514 13.043", "Au 5.814 -0.016 13.045", "Ag 7.267 2.509 13.048", "Au 0.008 5.045 13.046", "Ag 1.454 7.552 13.047", "Ag 2.903 5.042 13.050", "Ag 4.364 -2.522 13.051", "Ag 5.806 5.029 13.047", "Ag 7.258 -2.523 13.040"]}, "run_times": ["r²SCAN relaxation of the perfect crystal, in the DFT code (1 atoms): 11 s on 8 vCPUs (AMD EPYC).", "r²SCAN relaxation and single point of the perfect alloy, in the DFT code, 3 runs (72 atoms): 1,283 to 2,652 s each on 16 vCPUs (AMD EPYC 9755, Intel Xeon).", "r²SCAN relaxation and single point of the alloy, slipped on one plane, in the DFT code, 18 runs (72 atoms): 581 to 1,833 s each on 16 vCPUs (AMD EPYC, Intel Xeon).", "PBEsol search for the perfect crystal's volume, in the DFT code (1 atoms): 5 s on 8 vCPUs (AMD EPYC).", "PBEsol single points on r²SCAN's structures, in the DFT code, 7 runs (72 atoms): 215 to 786 s each on 16 vCPUs (AMD EPYC, AMD EPYC 9755, Intel Xeon).", "RPBE search for the perfect crystal's volume, in the DFT code (1 atoms): 6 s on 8 vCPUs (AMD EPYC).", "RPBE single points on r²SCAN's structures, in the DFT code, 7 runs (72 atoms): 247 to 553 s each on 16 vCPUs (AMD EPYC, AMD EPYC 9755, Intel Xeon)."]}